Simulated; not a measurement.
{"property": "segregation of a dopant, solute or vacancy to a planar fault", "host": "InP", "host_structure": "zinc-blende", "fault": "coherent twin boundary on (1 1 1)", "guest": "O on a site of P, at a charge of +1", "series": ["Guests on sites of P at the coherent twin boundary on (1 1 1) in zinc-blende InP"], "definition": "A segregation energy is that of the cell with the guest at a site, less that with it at the reference, 8.2 Å from the fault's middle. A negative one means that the fault binds the guest. The twin is a rotated one, which keeps the crystal's polarity. The cell has a uniform background of opposite charge, and no free carriers. The record is for this charge alone, which needn't be the stable one. The fault is polar: in r²SCAN an electron's potential energy steps by +0.015 eV across it, as the height rises towards the cation face. So a positive guest lies 0.015 eV higher anywhere below the fault, until free carriers screen the step. Its energies are shifted to count from the crystal on the other side, with the repeated cell's own field taken out. Every method takes r²SCAN's step, so they agree more than they otherwise would. ", "method": "r²SCAN in VASP 6.6.1, with plane waves and PAW, in a fixed periodic cell of 240 sites, in which the faults lie 17 Å apart and the guest 14.6 Å from its images. The learned potential PET-MAD, which knows no charge, relaxed 20 starts, with the guest or its neighbours pushed off each site. r²SCAN relaxed every atom, from each ideal site, shaken and without symmetry. It took the PAW files P, In and O, and our own optimiser moved the atoms. Any Bader charges are critic2's, on VASP's grid, and any moments are within the PAW spheres. The plane waves had a cutoff of 500 eV, with Gaussian smearing of 0.01 eV, and energies are taken to zero width. The k-mesh was 2×2×1, shifted off Γ. Each final structure was run with and without spin, unless it had closed shells and a gap of over 0.4 eV, and the lower state kept. HSE06 and PBEsol repeated the main sites as single points on r²SCAN's structures, at 500 and 500 eV. The structures were scaled by 0.998 for PBEsol, which brings the pure host to that functional's own volume. HSE06 began from r²SCAN's spin, at the one k-point (¼, ¼, ¼) and with a coarser grid for the orbitals, and its energies add r²SCAN's change from those to its own mesh and grid. There is no spin–orbit coupling, and no vibration or temperature. Neighbours are listed out to 3.14 Å, or to 1.22 times the nearest one's distance if that is more. The clean fault's and the perfect crystal's values are from smaller cells, with their own meshes and cutoffs. VASP's warning BRMIX is harmless where it comes from starting a charged cell with neutral atoms' densities.", "known_errors": "No segregation energy has been checked against a measurement. Wider or longer cells moved ten guests' energies by 0.003 eV (3%) on average, and at most by 0.019. A search with about three times the starts, and harder shakes, changed one of 32 cases drawn at random by over 0.01 eV: an interstitial H, by 0.08. None of those guests had a lone pair. Any checks and tests that are quoted were made in another program, our DFT code, on like cells. On 33 cases in semiconductors, the two programs' segregation energies differed on average by 0.005 eV (2%) in r²SCAN and 0.004 (2%) in HSE06, and at most by 0.04 of 1.5 eV.", "segregation_energy_on_the_site_nearest_the_fault's_middle_eV": {"r2SCAN": -0.027, "HSE06": -0.031, "PBEsol": -0.033}, "agreement": "The methods agree on the sign. They span 0.006, or 20% of their mean size.", "sites": [{"height_ang": 1.29, "segregation_energy_eV": {"r2SCAN": -0.027, "HSE06": -0.031, "PBEsol": -0.033}, "r2SCAN": {"without_the_guest": {"stacking": "hexagonal", "neighbours_ang": "3 In at 2.574, 1 In at 2.582"}, "neighbours_ang": "4 In at 2.357", "move_off_the_site_ang": 0.0, "bader_charge_e": -1.1, "gap_on_a_mesh_that_misses_the_band_edges_eV": 0.89}}, {"height_ang": -2.15, "segregation_energy_eV": {"r2SCAN": 0.024, "HSE06": 0.024, "PBEsol": 0.025}, "r2SCAN": {"without_the_guest": {"stacking": "cubic", "neighbours_ang": "4 In at 2.576"}, "neighbours_ang": "2 In at 2.357, 2 In at 2.362", "move_off_the_site_ang": 0.01, "bader_charge_e": -1.1, "gap_on_a_mesh_that_misses_the_band_edges_eV": 0.84}}, {"height_ang": 4.72, "segregation_energy_eV": {"r2SCAN": 0.006}, "r2SCAN": {"without_the_guest": {"stacking": "cubic", "neighbours_ang": "4 In at 2.575"}, "neighbours_ang": "1 In at 2.354, 3 In at 2.362", "move_off_the_site_ang": 0.0, "bader_charge_e": -1.1, "gap_on_a_mesh_that_misses_the_band_edges_eV": 0.87}}, {"height_ang": -5.59, "segregation_energy_eV": {"r2SCAN": 0.015}, "r2SCAN": {"without_the_guest": {"stacking": "cubic", "neighbours_ang": "4 In at 2.575"}, "neighbours_ang": "3 In at 2.359, 1 In at 2.362", "move_off_the_site_ang": 0.01, "bader_charge_e": -1.1, "gap_on_a_mesh_that_misses_the_band_edges_eV": 0.87}}, {"height_ang": 8.15, "role": "the reference", "stands_at_eV": 0.0, "r2SCAN": {"without_the_guest": {"stacking": "cubic", "neighbours_ang": "4 In at 2.575"}, "neighbours_ang": "1 In at 2.355, 3 In at 2.361", "move_off_the_site_ang": 0.0, "bader_charge_e": -1.1, "gap_on_a_mesh_that_misses_the_band_edges_eV": 0.87}}], "clean_fault_r2SCAN": {"energy_mJ_per_m2": 8.3, "expansion_along_the_normal_ang": 0.007, "volume_for_each_site_ang3": 26.29}, "perfect_crystal_r2SCAN": {"space_group": "F-43m (216)", "unstrained_cell_to_which_the_indices_refer": {"a_ang": 5.946, "b_ang": 5.946, "c_ang": 5.946, "alpha": 90.0, "beta": 90.0, "gamma": 90.0}, "bulk_modulus_at_fixed_shape_and_sites_GPa": 70, "unstrained_gap_on_its_own_denser_mesh_eV": 0.94}, "structures_r2SCAN": {"about": "The atoms are those nearest the guest, in Å from it, with z along the fault's normal.", "cell_ang": [[12.614, -7.283, 0.0], [0.0, 14.566, 0.0], [0.0, 0.0, 34.347]], "at_a_height_of_1.29_ang": ["O 0.000 0.000 0.000", "In 0.000 -0.002 -2.356", "In 1.927 1.111 0.776", "In -1.926 1.111 0.776", "In 0.000 -2.228 0.777", "P 2.046 1.180 3.354", "P -2.044 1.180 3.355", "P 0.000 -2.362 3.355", "P 2.070 1.193 -3.339", "P -2.070 1.193 -3.339", "P 0.000 -2.392 -3.339", "P 2.040 3.578 -0.004", "P -2.040 3.578 -0.004", "P -4.119 -0.024 -0.004", "P 4.120 -0.024 -0.004", "P -2.080 -3.558 -0.004", "P 2.080 -3.558 -0.004"], "at_the_reference": ["O 0.000 0.000 0.000", "In 0.000 0.000 -2.355", "In 1.929 1.113 0.782", "In 0.001 -2.228 0.782", "In -1.929 1.114 0.782", "P 2.046 1.181 3.357", "P 0.000 -2.362 3.358", "P -2.045 1.181 3.358", "P -2.065 -1.192 -3.347", "P 2.065 -1.192 -3.347", "P 0.000 2.384 -3.348", "P -2.072 -3.562 -0.012", "P -4.120 -0.014 -0.012", "P 2.049 3.575 -0.012", "P 4.121 -0.014 -0.012", "P -2.048 3.576 -0.012", "P 2.073 -3.562 -0.012"]}, "run_times": ["r²SCAN relaxation of the perfect crystal, in VASP (2 atoms): 128 s on 16 vCPUs (AMD EPYC).", "r²SCAN relaxation of a fault, with single points of it and of the perfect crystal, in VASP, 2 runs (20 to 40 atoms): 197 to 671 s each on 32 vCPUs (AMD EPYC).", "a search of a guest's sites and forms on the learned potential PET-MAD (240 atoms): 125 s on 16 vCPUs (AMD EPYC).", "r²SCAN runs of the wide cell without a guest, in VASP, 2 runs (240 atoms): 1,711 to 3,933 s each on 32 vCPUs (AMD EPYC, Intel Xeon).", "r²SCAN relaxation and single point of a guest at one site, in VASP, 5 runs (240 atoms): 7,969 to 17,727 s each on 32 vCPUs (AMD EPYC, Intel Xeon).", "HSE06 single points on r²SCAN's structures, in VASP, 3 runs (240 atoms): 9,089 to 10,242 s each on 32 vCPUs (AMD EPYC).", "PBEsol search for the perfect crystal's volume, in VASP (2 atoms): 20 s on 16 vCPUs (AMD EPYC).", "PBEsol single points on r²SCAN's structures, in VASP, 3 runs (240 atoms): 945 to 2,154 s each on 32 vCPUs (AMD EPYC, Intel Xeon)."]}